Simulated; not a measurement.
{"formula": "KAc2TaO6", "space_group": "C2/m", "property": "Bader charges", "method": {"name": "r²SCAN, with Bader's analysis of the density", "program": "our DFT code", "known_error": "In our tests on over 100 crystals, our DFT code's and VASP's mean charges of an element differed by 0.01 e in the median, and by about 0.3 e at most, in perchlorates, where our DFT code's match a calculation with all the electrons."}, "notes": ["Sites are numbered by element in the order of the structure's list, and are given only where an element's atoms differ by 0.05 e or more.", "A Bader charge is not an oxidation state: in a salt it's usually smaller, and in an alloy it also counts how the atoms share the space.", "Our own script averages the atoms' charges, and gives any maximum of the density on a bond between two like atoms of a non-metal or metalloid to those atoms.", "The values leave out spin–orbit coupling.", "The remaining notes are on the crystal's structure and ground state.", "In a wide-gap oxide of Ti, V, Nb, Ta, Mo or W, the gap in r²SCAN is typically 0 to 15% below the measured edge of absorption, by our tests."], "structure": {"cell": {"a": 13.072, "b": 5.936, "c": 9.115, "beta": 106.22}, "sites": [["K", "4i", 0.1145, 0, 0.486], ["Ac", "4i", 0.1302, 0, 0.9263], ["Ac", "4i", 0.4091, 0, 0.7869], ["Ta", "4i", 0.3402, 0, 0.2976], ["O", "4g", 0, 0.2534, 0], ["O", "4i", 0.3185, 0, 0.4883], ["O", "8j", 0.0512, 0.2747, 0.7018], ["O", "8j", 0.2397, 0.2253, 0.1728]], "relaxed_in": "r²SCAN", "starting_structure": "a guess, made by putting other elements into another crystal's structure, and relaxing or resizing it with learned potentials"}, "values": {"mean_charges_e": {"K": 0.85, "Ac": 2.28, "Ta": 2.84, "O": -1.38}, "charges_of_unlike_sites_e": {"O1": -1.45, "O2": -1.28, "O3": -1.36, "O4": -1.4}, "mean_basin_volumes_Å3": {"K": 19.0, "Ac": 21.9, "Ta": 10.8, "O": 16.0}}, "ground_state": {"method": "r²SCAN", "program": "our DFT code", "energy_above_hull_meV_per_atom": 0, "magnetic_order": "none"}, "run_times": {"this_property": ["Our DFT code, r²SCAN single point with Bader charges (20 atoms, 128 k-points): 20 s on 16 vCPUs (Intel Xeon)."]}}